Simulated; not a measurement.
{"material": "P4/mmm TaRu(101) on R-3m GeSb₂Te₄(0001)", "family": "metals on semiconductors and insulators", "design": {"substrate": "GeSb2Te4", "film": "TaRu", "fit": 1}, "method": "One abrupt interface between two stoichiometric slabs in vacuum, at 0 K, with the film strained to the substrate. Indices are on the axes of each space group's standard setting. Each crystal was relaxed beforehand in r²SCAN+rVV10 in VASP. The learned potential PET-MAD ranked its faces and endings, and with D3 chose the arrangement, and but for magnetic metals and some other magnets set the film's thinning and inner displacements and each slab's far face, which DFT holds as they are. r²SCAN+rVV10 in our DFT code (PAW, 480 eV, dipole correction) relaxed up to 6 Å on each side of the interface, and the same atoms of each slab alone, for up to three pairs of endings. The values are those of the pair with the highest work of separation less the cost of its two cuts, which is the potential's less what the bare slabs gain in DFT. Band edges are those of the unstrained bulk crystals in HSE06, plus any spin–orbit shift, lined up by the atoms' potentials in each slab's middle, and followed to the interface along any field there. The spin–orbit shifts of GeSb₂Te₄ are HSE06's own, on that build. They're how far the whole zone's edges move, against the mean potential, when the coupling is turned on.", "check_against_measurements": {"summary": "The barriers were compared with published measurements on 249 pairs, whatever face was measured and with a pair's two barriers related by its measured gap, and were 0.45 eV off for electrons and 0.53 for holes (root mean square), with the largest misses on wide gaps. Their differences between two substrates under one metal beat predicting none, though for electrons only narrowly without the gaps of over 5 eV, but those between two metals on one substrate didn't: they were 0.44 eV off against 0.38, though 70% of those measured at 0.2 eV or more had the right sign. The works were compared with those of 62 pairs, mostly from liquid drops on ceramics or glass and then raised by 28% (the median by which the solid metals' calculated surface energies exceed their liquids' measured surface tensions), and were 0.76 J/m² too high on average, most of all on nitrides, SiC and diamond, and their differences were worse than predicting none (1.04 against 0.54 J/m²). The dipole is unchecked. Where two metals' barriers were calculated to differ by 0.65 eV or more, the measured difference was typically a third of that, so a ranking of metals is the calculation's, and may not hold in real contacts. The 25 electron barriers that were calculated at 0.6 eV or less, with 1.5 eV or more for holes, were 0.5 eV too low on average. About a fifth of the library was added after this comparison: most of its magnets, ordered alloys and semimetals, every crystal of over 24 atoms, and those with Pr, Nd or a noble gas. Eleven electron barriers with those metals, seven of them Cr's, were then 0.77 eV off, or 0.43 without Cr on BN, which was 2.2 eV too low. Three more were stopped unfinished.", "properties": {"electron barrier": {"bar": "missed, with an error in a change of substrate of 0.63 eV, against a bar of 0.40 and 1.31 for predicting no change", "least_change_taken_as_resolved": "0.65 eV"}, "hole barrier": {"bar": "missed, with an error in a change of substrate of 0.80 eV, against a bar of 0.40 and 1.71 for predicting no change", "least_change_taken_as_resolved": "0.8 eV"}}, "failed": {"a barrier's change between two metals on one substrate": "an error of 0.44 eV, against a bar of 0.40 and 0.38 for predicting no change", "work of separation": "an error in a change of 1.04 J/m², against a bar of 0.45 and 0.54 for predicting no change"}}, "known_limit": "Against measurements of liquid metals on crystals with a gap, this method's works of separation did worse than predicting no change. They are those of ideal, clean faces, and can be many times the measured ones, above all on diamond, SiC and nitrides. Our DFT code often warns that a k-mesh, which is shifted off Γ, lacks the crystal's symmetry. For 107 bulk crystals with that warning, the HSE06 gaps were within 0.1 eV of VASP's. Its effect on the slabs is untested.", "warnings": ["GeSb₂Te₄ is a small ordered cell, which stands for a crystal whose mixed atoms are usually disordered. Its gap and band edges may differ from a random one's by a few tenths of an eV.", "Nothing tests how far the two crystals would react in time, or whether this interface could be grown. Other faces, endings or oxygen contents can give very different values."], "caution": "Some of these results are doubtful; see the notes after them.", "substrate": {"formula": "GeSb2Te4", "space_group": "R-3m", "lattice_lengths_A": [4.26, 4.26, 41.25], "face": "(0001)", "cells_in_the_ending": 1, "outer_planes_before_relaxing": "Te, Sb at 1.7 Å", "on_the_relaxed_bare_face": "each element's outermost atom lies at a depth of 0.0 Å for Te, 1.7 Å for Sb and 5.4 Å for Ge", "hse06_gap_eV": 0.12, "r2scan_rvv10_gap_without_spin_orbit_coupling_eV": 0.31, "spin_orbit_coupling_included": true, "bare_ionisation_energy_eV": 4.57, "bare_electron_affinity_eV": 4.45}, "film": {"formula": "TaRu", "space_group": "P4/mmm", "lattice_lengths_A": [3.042, 3.042, 3.378], "face": "(101)", "cells_in_the_ending": 1, "outer_planes_before_relaxing": "TaRu, TaRu at 2.3 Å", "on_the_relaxed_bare_face": "each element's outermost atom lies at a depth of 0.0 Å for Ta and 0.2 Å for Ru", "note": "The lattice lengths are the unstrained crystal's, and the bare levels the strained film's.", "bare_work_function_eV": 4.65}, "fit": "8 cells of TaRu(101) on 7 of GeSb₂Te₄(0001), with [12-1] along [10-10], in 110.0 Å² and 194 atoms; the film is strained by +2.9% and −3.3% in the plane and +0.5% along its normal", "values": {"electron_barrier_eV": -0.0, "hole_barrier_eV": 0.13, "work_of_separation_J_per_m2": 2.0, "shortest_distance_across_A": 2.63, "interface_dipole_eV": 0.21}, "standard_errors": {}, "definitions": {"electron_barrier_eV": "The substrate's conduction edge less the Fermi level.", "hole_barrier_eV": "The Fermi level less the substrate's valence edge.", "work_of_separation_J_per_m2": "The energy to part the interface into two relaxed slabs, with the film still strained.", "shortest_distance_across_A": "The shortest distance between an atom of the substrate and one of the film.", "interface_dipole_eV": "How far joining raises the film's levels against the substrate's, from where a common vacuum level puts them."}, "search": ["the learned potential PET-MAD, with D3's dispersion, relaxed 32 placings, and has a work of separation of 2.15 J/m² for this one", "GeSb₂Te₄ ends, before relaxing and in one cell of its face, in Te, Sb at 1.7 Å", "TaRu ends, before relaxing and in one cell of its face, in TaRu, TaRu at 2.3 Å"], "other_endings": [], "bonding": "shortest distance across 2.63 Å (Ru–Te, the film's atom first); contacts within 1.17 times their covalent radii and 0.7 Å of both atoms' shortest: Ru–Te 7.3 per nm² at 2.63–2.84 Å, Ta–Te 12.7 per nm² at 2.72–2.98 Å, Ta–Sb 3.6 per nm² at 2.86–3.28 Å, Ru–Sb 0.9 per nm² at 3.06 Å", "structure": {"cell_A": [[0.0, 7.378, 0.0], [-14.909, -3.689, 0.0], [0.0, 0.0, 51.84]], "symbols": "Te Sb Te Ge Te Sb Te Te Sb Te Ge Te Sb Te Te Sb Te Ge Te Sb Te Te Sb Te Ge Te Sb Te Te Sb Te Ge Te Sb Te Te Sb Te Ge Te Sb Te Te Sb Te Ge Te Sb Te Te Sb Te Ge Te Sb Te Te Sb Te Ge Te Sb Te Te Sb Te Ge Te Sb Te Te Sb Te Ge Te Sb Te Te Sb Te Ge Te Sb Te Te Sb Te Ge Te Sb Te Te Sb Te Ge Te Sb Te Ta Ru Ta Ru Ta Ru Ta Ru Ta Ru Ta Ru Ta Ru Ta Ru Ta Ru Ta Ru Ta Ru Ta Ru Ta Ru Ta Ru Ta Ru Ta Ru Ta Ru Ta Ru Ta Ru Ta Ru Ta Ru Ta Ru Ta Ru Ta Ru Ta Ru Ta Ru Ta Ru Ta Ru Ta Ru Ta Ru Ta Ru Ta Ru Ta Ru Ta Ru Ta Ru Ta Ru Ta Ru Ta Ru Ta Ru Ta Ru Ta Ru Ta Ru Ta Ru Ta Ru Ta Ru Ta Ru Ta Ru Ta Ru", "substrate_atoms": 98, "positions_from_the_learned_potential_A": [[-12.78, 2.46, 6.67], [-10.64, 1.23, 8.37], [-12.78, 0.0, 10.38], [-12.78, 2.46, 12.04], [-10.65, 1.23, 13.73], [-10.65, 3.69, 15.74], [-12.78, 2.46, 17.44], [-10.65, 1.23, 20.39], [-12.78, 0.0, 22.09], [-12.78, 2.46, 24.1], [-10.65, 1.23, 25.79], [-10.66, 3.62, 27.52], [-14.15, 2.86, 31.1], [-11.29, 0.72, 31.58], [-8.52, 2.46, 6.67], [-6.38, 1.23, 8.37], [-8.52, 0.0, 10.38], [-8.52, 2.46, 12.04], [-6.39, 1.23, 13.73], [-6.39, 3.69, 15.74], [-8.52, 2.46, 17.44], [-6.39, 1.23, 20.39], [-8.52, 0.0, 22.09], [-8.52, 2.46, 24.1], [-6.39, 1.23, 25.79], [-6.46, 3.67, 27.61], [-8.6, 2.51, 29.3], [-6.26, 1.2, 31.54], [-10.65, -1.23, 6.67], [-8.51, 4.92, 8.37], [-10.65, 3.69, 10.38], [-10.65, -1.23, 12.04], [-8.52, 4.92, 13.73], [-8.52, -0.0, 15.74], [-10.65, -1.23, 17.44], [-8.52, 4.92, 20.39], [-10.65, 3.69, 22.09], [-10.65, -1.23, 24.1], [-8.52, 4.92, 25.79], [-8.43, 0.03, 27.7], [-11.45, -1.41, 29.33], [-8.15, 5.18, 31.58], [-4.26, 2.46, 6.67], [-2.12, 1.23, 8.37], [-4.26, 0.0, 10.38], [-4.26, 2.46, 12.04], [-2.13, 1.23, 13.73], [-2.13, 3.69, 15.74], [-4.26, 2.46, 17.44], [-2.13, 1.23, 20.39], [-4.26, 0.0, 22.09], [-4.26, 2.46, 24.1], [-2.13, 1.23, 25.79], [-2.1, 3.66, 27.58], [-4.2, 2.46, 29.32], [-2.55, 0.99, 31.48], [-6.39, -1.23, 6.67], [-4.25, 4.92, 8.37], [-6.39, 3.69, 10.38], [-6.39, -1.23, 12.04], [-4.26, 4.92, 13.73], [-4.26, -0.0, 15.74], [-6.39, -1.23, 17.44], [-4.26, 4.92, 20.39], [-6.39, 3.69, 22.09], [-6.39, -1.23, 24.1], [-4.26, 4.92, 25.79], [-4.23, 0.07, 27.51], [-6.29, -1.08, 29.59], [-4.16, 4.65, 31.64], [-14.91, -1.23, 6.67], [-12.77, -2.46, 8.37], [-14.91, -3.69, 10.38], [-14.91, -1.23, 12.04], [-12.78, -2.46, 13.73], [-12.78, -0.0, 15.74], [-14.91, -1.23, 17.44], [-12.78, -2.46, 20.39], [-14.91, -3.69, 22.09], [-14.91, -1.23, 24.1], [-12.78, -2.46, 25.79], [-12.76, 0.11, 27.27], [-14.28, -2.03, 29.61], [-11.45, 4.24, 31.79], [-2.13, 6.15, 6.67], [-14.9, 1.23, 8.37], [-2.13, 3.69, 10.38], [-2.13, 6.15, 12.04], [-0.0, 4.92, 13.73], [-0.0, 7.38, 15.74], [-2.13, 6.15, 17.44], [-0.0, 4.92, 20.39], [-2.13, 3.69, 22.09], [-2.13, 6.15, 24.1], [-0.0, 4.92, 25.79], [-0.06, 7.3, 27.35], [-1.84, 6.05, 29.49], [-0.36, 3.69, 31.64], [-12.45, 3.41, 45.17], [-11.53, 0.88, 44.96], [-10.56, 2.01, 42.89], [-13.42, 2.24, 42.96], [-12.1, 3.11, 40.61], [-11.17, 0.58, 40.61], [-10.02, 1.7, 38.29], [-12.94, 1.85, 38.44], [-11.69, 2.7, 36.15], [-10.64, 0.12, 36.01], [-9.7, 1.2, 33.84], [-12.55, 1.54, 34.04], [-10.58, -1.67, 45.17], [-9.67, 3.18, 44.96], [-8.7, 4.32, 42.89], [-11.55, -2.84, 42.96], [-10.24, -1.96, 40.61], [-9.31, 2.88, 40.61], [-8.11, 3.99, 38.29], [-11.11, 4.19, 38.48], [-9.81, -2.41, 36.21], [-8.74, 2.39, 36.09], [-7.83, 3.52, 33.83], [-10.52, 3.69, 34.16], [-14.31, 1.1, 45.17], [-13.4, -1.43, 44.96], [-12.42, -0.29, 42.89], [-0.37, 3.62, 42.96], [-13.97, 0.81, 40.61], [-13.03, -1.73, 40.61], [-11.89, -0.62, 38.31], [-14.62, -0.6, 38.26], [-13.53, 0.46, 36.05], [-12.6, -2.11, 36.1], [-11.62, -1.07, 33.71], [-14.33, -0.84, 34.01], [-1.27, 2.48, 45.17], [-0.35, -0.05, 44.96], [-14.29, -2.6, 42.89], [-2.23, 1.31, 42.96], [-0.92, 2.19, 40.61], [-14.9, 3.34, 40.61], [-13.77, -3.05, 38.36], [-1.49, 0.69, 38.2], [-0.53, 1.83, 35.99], [-14.49, 2.96, 36.09], [-13.5, -3.3, 33.72], [-1.34, 0.55, 33.95], [-4.99, 5.25, 45.17], [-4.08, 2.72, 44.96], [-3.11, 3.86, 42.89], [-5.96, 4.08, 42.96], [-4.65, 4.96, 40.61], [-3.72, 2.42, 40.61], [-2.6, 3.13, 38.35], [-5.4, 3.61, 38.43], [-4.22, 4.43, 36.07], [-3.2, 1.93, 35.87], [-2.37, 3.12, 33.5], [-5.08, 3.3, 33.98], [-3.13, 0.18, 45.17], [-2.21, 5.03, 44.96], [-1.24, 6.16, 42.89], [-4.1, -0.99, 42.96], [-2.78, -0.12, 40.61], [-1.85, 4.73, 40.61], [-0.74, 5.53, 38.37], [-3.36, 5.74, 38.24], [-2.39, -0.54, 36.01], [-1.42, 4.3, 36.01], [-0.43, 5.51, 33.73], [-3.21, 5.6, 33.99], [-6.86, 2.94, 45.17], [-5.94, 0.42, 44.96], [-4.97, 1.55, 42.89], [-7.83, 1.78, 42.96], [-6.51, 2.65, 40.61], [-5.58, 0.11, 40.61], [-4.37, 0.94, 38.33], [-7.32, 1.37, 38.49], [-6.01, 2.09, 36.21], [-5.04, -0.42, 35.9], [-4.26, 0.77, 33.6], [-7.03, 1.02, 34.09], [-8.72, 0.64, 45.17], [-7.8, -1.89, 44.96], [-6.83, -0.75, 42.89], [-9.69, -0.53, 42.96], [-8.37, 0.35, 40.61], [-7.44, 5.19, 40.61], [-6.19, -1.17, 38.31], [-9.23, -0.9, 38.48], [-7.88, -0.19, 36.23], [-6.86, 4.67, 35.94], [-6.04, 5.86, 33.51], [-8.83, -1.3, 34.12]], "relaxed_positions_A": [[-12.78, 2.46, 6.67], [-10.64, 1.23, 8.37], [-12.78, 0.0, 10.38], [-12.78, 2.46, 12.04], [-10.65, 1.23, 13.73], [-10.65, 3.69, 15.74], [-12.78, 2.46, 17.44], [-10.65, 1.23, 20.39], [-12.78, 0.0, 22.09], [-12.78, 2.46, 24.1], [-10.65, 1.23, 25.79], [-10.73, 3.7, 27.39], [-13.61, 2.68, 31.05], [-10.74, 0.52, 31.77], [-8.52, 2.46, 6.67], [-6.38, 1.23, 8.37], [-8.52, 0.0, 10.38], [-8.52, 2.46, 12.04], [-6.39, 1.23, 13.73], [-6.39, 3.69, 15.74], [-8.52, 2.46, 17.44], [-6.39, 1.23, 20.39], [-8.52, 0.0, 22.09], [-8.52, 2.46, 24.1], [-6.39, 1.23, 25.79], [-6.44, 3.78, 27.53], [-8.52, 2.51, 29.0], [-7.15, 1.51, 31.66], [-10.65, -1.23, 6.67], [-8.51, 4.92, 8.37], [-10.65, 3.69, 10.38], [-10.65, -1.23, 12.04], [-8.52, 4.92, 13.73], [-8.52, 0.0, 15.74], [-10.65, -1.23, 17.44], [-8.52, 4.92, 20.39], [-10.65, 3.69, 22.09], [-10.65, -1.23, 24.1], [-8.52, 4.92, 25.79], [-8.5, 0.09, 27.54], [-11.21, -1.45, 29.25], [-7.07, 5.13, 31.76], [-4.26, 2.46, 6.67], [-2.12, 1.23, 8.37], [-4.26, 0.0, 10.38], [-4.26, 2.46, 12.04], [-2.13, 1.23, 13.73], [-2.13, 3.69, 15.74], [-4.26, 2.46, 17.44], [-2.13, 1.23, 20.39], [-4.26, 0.0, 22.09], [-4.26, 2.46, 24.1], [-2.13, 1.23, 25.79], [-2.13, 3.64, 27.58], [-4.08, 2.2, 29.33], [-1.68, 0.73, 31.73], [-6.39, -1.23, 6.67], [-4.25, 4.92, 8.37], [-6.39, 3.69, 10.38], [-6.39, -1.23, 12.04], [-4.26, 4.92, 13.73], [-4.26, 0.0, 15.74], [-6.39, -1.23, 17.44], [-4.26, 4.92, 20.39], [-6.39, 3.69, 22.09], [-6.39, -1.23, 24.1], [-4.26, 4.92, 25.79], [-4.25, 0.05, 27.45], [-4.66, -0.04, 31.5], [-3.14, 4.16, 31.83], [-14.91, -1.23, 6.67], [-12.77, -2.46, 8.37], [-14.91, -3.69, 10.38], [-14.91, -1.23, 12.04], [-12.78, -2.46, 13.73], [-12.78, 0.0, 15.74], [-14.91, -1.23, 17.44], [-12.78, -2.46, 20.39], [-14.91, -3.69, 22.09], [-14.91, -1.23, 24.1], [-12.78, -2.46, 25.79], [-12.73, 0.13, 27.36], [-14.0, -2.2, 29.58], [-10.64, 4.11, 31.76], [-2.13, 6.15, 6.67], [-14.9, 1.23, 8.37], [-2.13, 3.69, 10.38], [-2.13, 6.15, 12.04], [0.0, 4.92, 13.73], [0.0, 7.38, 15.74], [-2.13, 6.15, 17.44], [0.0, 4.92, 20.39], [-2.13, 3.69, 22.09], [-2.13, 6.15, 24.1], [0.0, 4.92, 25.79], [-0.03, 7.29, 27.33], [-1.53, 5.8, 29.74], [0.6, 3.32, 31.86], [-11.34, 2.86, 45.28], [-10.42, 0.34, 45.07], [-9.45, 1.47, 43.0], [-12.31, 1.7, 43.07], [-10.99, 2.57, 40.72], [-10.06, 0.04, 40.72], [-8.91, 0.94, 38.49], [-11.66, 1.19, 38.38], [-10.71, 2.32, 36.18], [-9.79, -0.22, 36.2], [-8.85, 0.92, 33.81], [-11.78, 1.26, 34.15], [-9.47, -2.21, 45.28], [-8.56, 2.64, 45.07], [-7.59, 3.78, 43.0], [-10.44, -3.38, 43.07], [-9.13, -2.5, 40.72], [-8.2, 2.34, 40.72], [-7.04, 3.28, 38.5], [-9.78, 3.48, 38.37], [-8.85, -2.75, 36.19], [-7.9, 2.07, 36.2], [-6.98, 3.27, 33.83], [-9.64, 3.37, 34.13], [-13.2, 0.56, 45.28], [-12.28, -1.97, 45.07], [-11.31, -0.83, 43.0], [0.74, 3.08, 43.07], [-12.85, 0.27, 40.72], [-11.92, -2.27, 40.72], [-10.75, -1.36, 38.51], [-13.54, -1.11, 38.38], [-12.57, -0.0, 36.22], [-11.65, -2.55, 36.19], [-10.7, -1.38, 33.81], [-13.36, -1.25, 34.14], [-0.15, 1.94, 45.28], [0.76, -0.59, 45.07], [-13.18, -3.14, 43.0], [-1.12, 0.77, 43.07], [0.19, 1.65, 40.72], [-13.79, 2.8, 40.72], [-12.6, -3.64, 38.5], [-0.45, 0.26, 38.38], [0.44, 1.42, 36.17], [-13.51, 2.56, 36.22], [-12.59, -3.68, 33.78], [-0.33, 0.11, 34.11], [-3.88, 4.71, 45.28], [-2.97, 2.18, 45.07], [-1.99, 3.32, 43.0], [-4.85, 3.54, 43.07], [-3.54, 4.42, 40.72], [-2.6, 1.88, 40.72], [-1.45, 2.79, 38.52], [-4.23, 3.05, 38.42], [-3.27, 4.16, 36.24], [-2.34, 1.64, 36.2], [-1.44, 2.77, 33.7], [-4.18, 3.01, 34.19], [-2.02, -0.36, 45.28], [-1.1, 4.49, 45.07], [-0.13, 5.62, 43.0], [-2.99, -1.53, 43.07], [-1.67, -0.66, 40.72], [-0.74, 4.19, 40.72], [0.43, 5.11, 38.5], [-2.33, 5.34, 38.4], [-1.41, -0.87, 36.22], [-0.49, 3.93, 36.2], [0.46, 5.07, 33.94], [-2.33, 5.28, 34.2], [-5.74, 2.4, 45.28], [-4.83, -0.12, 45.07], [-3.86, 1.01, 43.0], [-6.71, 1.23, 43.07], [-5.4, 2.11, 40.72], [-4.47, -0.43, 40.72], [-3.29, 0.5, 38.52], [-6.1, 0.74, 38.4], [-5.14, 1.86, 36.23], [-4.21, -0.69, 36.2], [-3.28, 0.48, 33.95], [-6.02, 0.71, 34.13], [-7.61, 0.1, 45.28], [-6.69, -2.43, 45.07], [-5.72, -1.29, 43.0], [-8.58, -1.07, 43.07], [-7.26, -0.2, 40.72], [-6.33, 4.65, 40.72], [-5.15, -1.78, 38.51], [-7.92, -1.59, 38.38], [-6.98, -0.46, 36.18], [-6.05, 4.4, 36.18], [-5.04, 5.47, 33.71], [-8.04, -1.49, 34.12]], "largest_force_eV_per_A": 0.07}, "notes_on_the_results": {"warnings": ["Spin–orbit coupling may close or invert GeSb₂Te₄'s gap, so its edges may be out by a few tenths of an eV.", "A negative barrier's size isn't reliable, since the edges were corrected after the charge had settled, and the k-mesh misses the band's extremum. It means that there is little or no barrier, and that the other is about the gap.", "The joined cell has rearranged, moving an atom of Sb in GeSb₂Te₄ by 2.9 Å, and another search could end elsewhere.", "The crystals have begun to react or mix, and the values include that. These atoms have lost at least half of their shortest bonds to their own crystal, and are bonded to the other: 1 Te of GeSb₂Te₄ (from Sb to Ru).", "The comparison with measurements had no search of the whole zone, and took every spin–orbit shift from r²SCAN, so it doesn't test how the edges of GeSb₂Te₄ are found here."]}, "run_times": ["structure search with the learned potential PET-MAD and D3 (194 atoms): 339 s on 16 vCPUs (AMD EPYC).", "r²SCAN+rVV10 potentials and edges of a bulk crystal in our DFT code (7 atoms): 18 s on 16 vCPUs (Intel Xeon).", "HSE06 band edges of a bulk crystal in our DFT code (7 atoms): 31 s on 16 vCPUs (AMD EPYC).", "r²SCAN+rVV10 relaxation of a slab in our DFT code, 5 runs (96 to 194 atoms): 36 to 3,776 s each on 16 vCPUs (AMD EPYC, Intel Xeon).", "r²SCAN+rVV10 single point of a slab in our DFT code (194 atoms): 318 s on 60 vCPUs (AMD EPYC).", "r²SCAN+rVV10 single point of a slab in our DFT code, 2 runs (96 to 98 atoms): 90 to 132 s each on 16 vCPUs (AMD EPYC, Intel Xeon).", "HSE06 band edges of GeSb₂Te₄, at listed points and over the zone, in our DFT code (7 atoms): 35 s on 16 vCPUs (Intel Xeon).", "HSE06 band edges of GeSb₂Te₄ over the zone, without and with spin–orbit coupling, each started from r²SCAN, in our DFT code (7 atoms): 131 s on 16 vCPUs (Intel Xeon)."]}